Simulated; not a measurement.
{"formula": "Cs2NaYSb2", "space_group": "Ibam", "property": "phonon spectrum", "method": {"name": "harmonic phonons by finite displacements in r²SCAN+rVV10", "program": "The DFT code for the forces and phonopy 4.13 for the interpolation, with our own scripts for the force constants and sums", "known_error": "In our tests of r²SCAN on insulators without moments, the highest optical frequency at Γ, without any longitudinal shift, was typically 1.3% from the measured one (91 crystals) and the entropy at 298 K 1.2% (62), with nine in ten within about 6 and 4%, but one soft polar mode was 30% too low."}, "notes": ["The force constants are from frozen waves at 5 distinct wavevectors, on a superlattice that is at least 15 Å across.", "The LO–TO splitting is from Born charges and ε∞ found by perturbation theory with r²SCAN.", "The sums over the modes are given whether or not the crystal survives to each temperature, and leave out anharmonicity and thermal expansion.", "An instability between the calculated wavevectors could be missed, as could a weak one to a uniform strain.", "The Debye temperature is that of a Debye spectrum with the same mean frequency, and can lie far from the usual one, which rests on the sound waves.", "The dispersion's lines are in the reciprocal axes of the conventional cell, and run from Γ up to the wave that doubles the primitive cell. A point with * is interpolated, which is least sure for the lowest branches, and can make a real mode imaginary. At ζ = 0 the longitudinal modes have their shift for that direction.", "Wavevectors q are in the reciprocal axes of the conventional cell. After ≡ comes the shortest equivalent one.", "The values leave out spin–orbit coupling.", "The remaining notes are on the crystal's structure and ground state.", "The gap in r²SCAN+rVV10 is typically 20 to 30% too narrow, by our tests."], "structure": {"cell": {"a": 7.566, "b": 17.313, "c": 7.56}, "sites": [["Cs", "8j", 0.2158, 0.1799, 0], ["Na", "4a", 0, 0, 0.25], ["Y", "4b", 0.5, 0, 0.25], ["Sb", "8j", 0.2267, 0.4059, 0]], "relaxed_in": "r²SCAN+rVV10", "starting_structure": "a guess, made by putting other elements into another crystal's structure, and relaxing or resizing it with learned potentials"}, "values": {"has_imaginary_modes": false, "highest_frequency_cm-1": 206, "optical_frequencies_at_gamma_cm-1": [41, 41, 43, 44, 45, 48, 50, 52, 53, 54, 61, 67, 67, 69, 70, 75, 79, 81, 92, 114, 116, 125, 128, 131, 138, 145, 154, 155, 156, 170, 175, 190, 203], "frequencies_at_zone_boundary_cm-1": {"q = (0, 0, 1) ≡ (0, 1, 0)": [13, 15, 36, 38, 38, 39, 47, 50, 53, 54, 54, 55, 56, 59, 62, 63, 67, 68, 72, 75, 87, 89, 114, 116, 125, 130, 131, 138, 145, 155, 155, 156, 170, 182, 193, 206], "q = (1/2, 1/2, 0)": [30, 32, 36, 37, 41, 43, 44, 47, 48, 49, 53, 54, 57, 59, 61, 62, 71, 72, 74, 78, 82, 94, 112, 116, 127, 128, 140, 143, 147, 154, 155, 158, 174, 177, 184, 203], "q = (0, 1/2, 1/2)": [32, 32, 36, 36, 40, 40, 45, 45, 49, 49, 56, 56, 57, 57, 61, 61, 74, 74, 78, 78, 82, 82, 117, 117, 129, 129, 140, 140, 142, 142, 160, 160, 185, 185, 192, 192], "q = (1/2, 0, 1/2)": [40, 40, 41, 41, 42, 42, 44, 44, 47, 47, 50, 50, 59, 59, 65, 65, 69, 69, 73, 73, 86, 86, 121, 121, 135, 135, 137, 137, 149, 149, 163, 163, 178, 178, 184, 184]}, "dispersion_cm-1": {"(ζ, 0, 0)": {"ζ = 0": [0, 0, 0, 41, 41, 43, 44, 45, 48, 50, 52, 53, 60, 61, 67, 67, 69, 70, 75, 79, 81, 92, 114, 116, 125, 128, 131, 138, 145, 154, 156, 170, 175, 178, 190, 203], "ζ = 1/2*": [30, 31, 38, 39, 39, 41, 45, 48, 49, 50, 50, 53, 54, 59, 62, 68, 69, 71, 75, 78, 81, 94, 112, 116, 127, 128, 140, 143, 147, 154, 155, 158, 175, 176, 185, 203], "ζ = 1": [13, 15, 36, 38, 38, 39, 47, 50, 53, 54, 54, 55, 56, 59, 62, 63, 67, 68, 72, 75, 87, 89, 114, 116, 125, 130, 131, 138, 145, 155, 155, 156, 170, 182, 193, 206]}, "(0, ζ, 0)": {"ζ = 0": [0, 0, 0, 41, 41, 43, 44, 45, 48, 50, 52, 53, 54, 61, 67, 67, 69, 75, 79, 81, 85, 92, 114, 116, 125, 128, 131, 138, 145, 154, 155, 156, 170, 182, 190, 203], "ζ = 1/2*": [9, 10, 26, 39, 40, 41, 41, 48, 49, 53, 53, 55, 57, 59, 67, 67, 68, 71, 75, 77, 87, 90, 114, 116, 125, 129, 131, 138, 145, 154, 155, 156, 170, 182, 192, 205], "ζ = 1": [13, 15, 36, 38, 38, 39, 47, 50, 53, 54, 54, 55, 56, 59, 62, 63, 67, 68, 72, 75, 87, 89, 114, 116, 125, 130, 131, 138, 145, 155, 155, 156, 170, 182, 193, 206]}, "(0, 0, ζ)": {"ζ = 0": [0, 0, 0, 41, 41, 43, 44, 45, 48, 52, 53, 54, 56, 61, 67, 67, 69, 70, 75, 79, 81, 92, 115, 116, 125, 128, 131, 138, 145, 154, 155, 170, 175, 185, 190, 203], "ζ = 1/2*": [30, 33, 38, 38, 41, 42, 44, 45, 47, 50, 53, 55, 57, 58, 61, 68, 68, 76, 77, 79, 80, 84, 117, 117, 129, 129, 140, 140, 142, 142, 160, 160, 186, 187, 188, 193], "ζ = 1": [13, 15, 36, 38, 38, 39, 47, 50, 53, 54, 54, 55, 56, 59, 62, 63, 67, 68, 72, 75, 87, 89, 114, 116, 125, 130, 131, 138, 145, 155, 155, 156, 170, 182, 193, 206]}}, "density_of_states": {"bin_width_cm-1": 20, "percent_of_modes": [1, 10, 27, 16, 7, 5, 10, 10, 7, 6, 1]}, "mean_frequency_cm-1": 93, "mean_frequency_by_element_cm-1": {"Cs": 49, "Na": 141, "Y": 139, "Sb": 90}, "debye_temperature_of_the_mean_frequency_K": 178, "widest_gap_cm-1": 18, "branch_groups": [{"branches": 22, "range_cm-1": [0, 94], "kinetic_energy_percent": {"Cs": 54, "Sb": 37}}, {"branches": 14, "range_cm-1": [112, 206], "kinetic_energy_percent": {"Na": 41, "Y": 31, "Sb": 27}}], "zero_point_energy_meV_per_atom": 17.3, "vibrational_free_energy_meV_per_atom": {"50 K": 15, "100 K": 6, "200 K": -28, "298 K": -74, "600 K": -258, "1000 K": -562}, "vibrational_entropy_J_per_K_mol_atoms": {"50 K": 11.4, "100 K": 24.0, "200 K": 39.7, "298 K": 49.3, "600 K": 66.5, "1000 K": 79.2}, "isochoric_heat_capacity_J_per_K_mol_atoms": {"50 K": 14.8, "100 K": 21.0, "200 K": 23.8, "298 K": 24.4, "600 K": 24.8, "1000 K": 24.9}, "isochoric_specific_heat_at_298_K_J_per_g_K": 0.236, "mean_on_site_force_constant_N_per_m": {"Cs": 20, "Na": 28, "Y": 115, "Sb": 70}, "rms_displacement_along_one_axis_at_298_K_Å": {"Cs": 0.174, "Na": 0.161, "Y": 0.12, "Sb": 0.132}, "rms_displacement_along_one_axis_at_0_K_Å": {"Cs": 0.053, "Na": 0.075, "Y": 0.043, "Sb": 0.045}, "rms_displacement_by_axis_at_298_K_Å": {"Cs": {"a": 0.176, "b": 0.161, "c": 0.183}, "Na": {"a": 0.144, "b": 0.173, "c": 0.165}, "Y": {"a": 0.117, "b": 0.133, "c": 0.108}, "Sb": {"a": 0.13, "b": 0.141, "c": 0.125}}}, "ground_state": {"method": "r²SCAN+rVV10", "program": "dft", "energy_above_hull_meV_per_atom": 0, "magnetic_order": "none"}, "notes_on_the_results": {"notes": ["The optical frequencies at Γ are without the shift of the longitudinal modes, which takes none above the highest.", "The zone's boundary is listed only where a wave doubles the cell. The softest mode there has 47% of its kinetic energy on Sb, 32% on Cs and 17% on Y, and moves the atoms mostly along c."]}, "run_times": {"this_property": ["r²SCAN+rVV10 single point (12 atoms, 4×4×4 k-mesh): 26 s on 4 vCPUs (Intel Xeon).", "r²SCAN+rVV10 single point, 48 runs: from 18 s (12 atoms, 4×4×4 k-mesh) to 3.2 min (24 atoms, 32 k-points) on 16 vCPUs (Intel Xeon), summing to 39 min.", "r²SCAN DFPT permittivity and Born charges with their ground state (12 atoms, 32 k-points, further k-points of its own for the field's response): 38 s on 16 vCPUs (Intel Xeon).", "phonopy, phonon spectrum and thermal properties from given force constants (12 atoms): 7 s on 4 vCPUs (Intel Xeon).", "phonopy, phonon density of states from given force constants (12 atoms): 3 s on 4 vCPUs (Intel Xeon).", "phonopy, phonon dispersion from given force constants (12 atoms): 1 s on 4 vCPUs (Intel Xeon).", "Together these used 11 vCPU-hours."]}}